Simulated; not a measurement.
{"formula": "Zr(SeO3)2", "space_group": "P2_1/c", "property": "effective masses", "method": {"name": "r²SCAN without spin–orbit coupling or phonons, as the bare bands' conductivity masses, averaged over each edge's carriers at 300 K", "program": "The DFT code and BoltzTraP2 26.3.1", "known_error": "In our tests against HSE06 with spin–orbit coupling, r²SCAN's mean masses were 8% off for the electrons of 12 semiconductors and 13% off for the holes of nine, which were mostly too light."}, "notes": ["A carrier's mass is the harmonic mean over directions.", "The distance to the next band is the least at one k-point, among the states within 0.1 eV of the edge.", "Coordinates of k are in the reciprocal axes of the conventional cell.", "The remaining notes are on the crystal's structure and ground state.", "The gap in r²SCAN is typically 20 to 30% too narrow, by our tests."], "caution": "Some of these results are doubtful; see the notes after them.", "structure": {"cell": {"a": 5.002, "b": 8.705, "c": 7.029, "beta": 110.5}, "sites": [["Zr", "2a", 0, 0, 0], ["Se", "4e", 0.349, 0.1318, 0.662], ["O", "4e", 0.108, 0.0411, 0.7421], ["O", "4e", 0.2375, 0.1832, 0.156], ["O", "4e", 0.3604, 0.641, 0.6215]], "relaxed_in": "r²SCAN", "starting_structure": "a guess, made by putting other elements into another crystal's structure, and relaxing or resizing it with learned potentials"}, "values": {"electron_mass_mₑ": 1.1, "electron_masses_by_direction_mₑ": {"along b": 0.84, "at 8° from the normal to the bc plane": 0.99, "at 8° from c": 2.1}, "electron_density_of_states_mass_mₑ": 1.7, "effective_density_of_conduction_states_at_300_K_per_cm3": 5.4e+19, "conduction_bottom_at": "Γ", "distance_to_the_next_conduction_band_eV": 0.0, "hole_mass_mₑ": 2.6, "hole_masses_by_direction_mₑ": {"at 3° from [10−1]": 1.2, "along b": 3.7, "at 17° from [101]": 15}, "hole_density_of_states_mass_mₑ": 3.9, "effective_density_of_valence_states_at_300_K_per_cm3": 1.9e+20, "valence_top_at": "Γ", "distance_to_the_next_valence_band_eV": 0.03}, "ground_state": {"method": "r²SCAN", "program": "dft", "energy_above_hull_meV_per_atom": 0, "magnetic_order": "none"}, "notes_on_the_results": {"notes": ["With spin–orbit coupling the conduction bottom is at the zone-boundary point k = (0.5, 0.5, −0.5), so the electrons' masses may differ from these."]}, "run_times": {"this_property": ["r²SCAN single point with band energies, 5 runs (18 atoms, 40 k-points): from 11 s (bands at 65 k-points) to 25 s (bands at 320 k-points) on 16 vCPUs (AMD EPYC), summing to 92 s.", "BoltzTraP2, band interpolation and Boltzmann transport (18 atoms, 8 bands, 570 irreducible k-points): 7 s on 4 vCPUs (AMD EPYC).", "Together these used 25 vCPU-minutes."]}}